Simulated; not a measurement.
{"property": "local vibrational modes of a defect", "host": "polar orthorhombic HfO₂", "formula": "HfO2", "defect": "C on a site of O paired with C on a site of O", "symbol": "C_O–C_O", "charge": "0", "space_group_of_the_host": "Pca2_1", "series": ["Local modes of C on a site of O paired with another defect, in polar orthorhombic HfO₂", "Local modes of C_O–C_O in polar orthorhombic HfO₂, by charge", "Local modes of C_O–C_O(0) across hosts"], "method": "Every value is calculated by DFT, and not measured, in the plane-wave PAW program VASP 6.6.1, and is in the meta-GGA r²SCAN unless it's under another method's name. The cell has 96 sites, on the lattice of r²SCAN in our DFT code, with one mean-value k-point, a cutoff of 500 eV and the PAW files C_GW_new, Hf_sv_GW and O_GW_new. Each run began with a rough one in PBEsol. The form and spin that it starts from were the lowest at this charge in HSE06, in a search of many sites, shapes and spins in our DFT code, on an earlier build, in which this charge is stable for some Fermi levels. That leaves out states whose carrier spreads into the host's bands. Such a search misses a lower form in about 4% of cases. r²SCAN relaxed that start, and moved each light atom (C#2 and C#1) by ±0.02 Å along three axes. The other force constants began as the perfect supercell's in r²SCAN, with guessed springs for new bonds. Those that a local mode needs were then calculated, by further moves along it, until at least 95% of it lay along calculated moves. That analysis is by our own code. To compare methods, the screened hybrid HSE06 and the GGAs PBEsol and RPBE were each set to relax the defect in that cell, and to move it there along the highest of those modes, up to three (only the highest of a degenerate set), allowing for a small change in their shape. All keep that one lattice. Each method's own would change its values. There is no dispersion term, spin–orbit coupling, temperature or zero-point expansion of the lattice.", "lab_check": "For modes of heavier atoms, r²SCAN passed a check against 45 measured lines in semiconductors, with none in an oxide. It found no mode for one. Its harmonic values of the rest were 2.0% off on average and 9% at worst, and its changes between defects in one host were 8% off, with the right sign in 269 of the 270 that were over 3%. HSE06 was about 2% off, and PBEsol and RPBE 3 to 4% too low. Over both H and heavier atoms, 45 isotope shifts were 4.6% off. Most of the measured lines were read in abstracts, reviews and tables, and no mode in a gap of the host's bands was among them.", "known_error": "In 95 defects in oxides, nitrides and other crystals with wide gaps, a cell of about twice this size changed local modes by 0.5% on average and 2.6% at most, but for one that relaxed otherwise. A 2×2×2 k-mesh changed those of about 120 defects by 0.2% on average and 3% at most. Harder PAW files at 950 eV changed 115 defects' modes by 0.5% on average and 7% at most. Moving every atom changed three defects' by at most 0.2%. A mode near a band's edge can count as local in one cell and not in another, and one can be missed if it's weakly localised, above all in a gap, or if it lies mostly on a displaced neighbour. Under 1,000 cm⁻¹ HSE06's values, which come from its forces, are now and then rough. ", "definitions": "A local mode here lies outside the perfect crystal's phonon bands (over 1% above their top, or in a gap and 2.5% clear of them), and has at least 30% of its kinetic energy on the light atoms and their neighbours. The defect's other atoms may have modes of their own, which are given apart, and only where they were calculated and lie over 2% above the bands. The point group is that of the atoms within about 3 Å of the defect, to 0.05 Å. Modes that it makes degenerate are given as one, at their mean, since the cell's shape and its k-points can split them, and can lower the point group too. Wavenumbers are harmonic unless they're called anharmonic, and are for each element's commonest isotope. Whether a mode shows in infrared absorption or Raman scattering isn't calculated. A light atom's force constants and own wavenumbers are with every other atom held, along its three principal axes, and aren't lines of a spectrum. Its quartiles are those of the wavenumbers among which its kinetic energy along that axis is shared once all atoms move. Inside the host's bands these are rough, since they rest mostly on the perfect crystal's force constants, and are no sharp lines. A small v is a vacancy.", "structure_in_r²SCAN": {"shape": "One C lies 0.46 Å from a 4-fold site of O, with 1 C at 1.37 Å, 4 Hf at 2.16 to 2.53 Å and 3 O at 2.73 to 2.79 Å. One C lies 0.72 Å from a 4-fold site of O, with 1 C at 1.37 Å, 4 Hf at 2.17 to 2.78 Å and 3 O at 2.62 to 2.78 Å. Those two atoms are 1.37 Å apart.", "point_group": "C1", "atoms_Å": {"C#1": "0.000 0.000 0.000", "C#2": "-0.192 -0.115 -1.356", "Hf#3": "1.633 -1.163 -0.805", "Hf#4": "-1.446 1.530 -0.640", "Hf#5": "1.070 1.290 1.619", "Hf#6": "-1.523 -0.952 -3.239", "Hf#7": "-1.572 -1.012 1.706", "O#8": "0.497 2.401 -1.536", "O#9": "-2.040 -1.980 -1.482", "Hf#10": "1.116 1.443 -3.252", "O#11": "-2.097 3.170 -1.602"}, "largest_force_left_eV/Å": 0.008}, "electrons_in_r²SCAN": {"net_spin_μB": 0, "least_gap_within_one_spin_at_the_k_point_eV": 1.27, "energies_of_other_net_spins_above_it_unrelaxed_eV": {"2 μB": 0.9}}, "top_of_the_host's_phonon_bands_in_r²SCAN": "786 cm⁻¹, from the force constants of a perfect cell of 144 sites. Those lack the long-range field of the longest longitudinal optical waves, which may lie higher, or in a gap. Without that field a gap among the optical bands can also close, and a mode in it then isn't listed.", "local_modes": [{"r²SCAN_wavenumber_cm⁻¹": 1368, "degeneracy": 1, "lies": "74% above the host's phonon bands", "motion": "It mainly stretches C#2–C#1.", "shares_of_its_kinetic_energy": {"C#1": 0.51, "C#2": 0.48}, "moves_for_a_longest_of_1": {"C#1": "0.12 0.12 0.98", "C#2": "-0.15 -0.10 -0.95"}, "changes_of_bonds_with_those_moves": {"C#1–C#2": 1.97, "C#2–Hf#3": 0.32, "C#2–Hf#4": 0.31, "C#2–Hf#6": -0.85, "C#2–O#9": -0.22, "C#2–Hf#10": -0.52, "C#1–Hf#3": 0.35, "C#1–Hf#4": 0.28, "C#1–Hf#5": -0.81, "C#1–Hf#7": -0.54}, "isotopes_in_r²SCAN": [{"change": "¹³C in place of ¹²C at C#2 and C#1", "wavenumber_cm⁻¹": 1314, "shift_cm⁻¹": -53.7}], "by_method_cm⁻¹": {"r²SCAN": 1368, "HSE06": 1403, "PBEsol": 1355, "RPBE": 1345}, "methods'_range_as_%_of_their_mean": 4.3}, {"r²SCAN_wavenumber_cm⁻¹": 796, "degeneracy": 1, "lies": "1% above the host's phonon bands, but so near them that the longest longitudinal optical waves, which the cell lacks, may reach it", "motion": "It mainly stretches Hf#3–C#1.", "shares_of_its_kinetic_energy": {"C#1": 0.53, "O#11": 0.21, "C#2": 0.04}, "moves_for_a_longest_of_1": {"C#1": "-0.78 0.62 0.07", "C#2": "-0.18 0.17 0.07", "O#8": "-0.08 -0.06 0.03", "O#11": "0.14 -0.45 0.29"}, "changes_of_bonds_with_those_moves": {"C#2–Hf#3": 0.24, "C#2–Hf#4": -0.26, "C#2–O#8": -0.19, "C#1–Hf#3": 0.98, "C#1–Hf#4": -0.93, "C#1–Hf#7": -0.28}, "isotopes_in_r²SCAN": [{"change": "¹³C in place of ¹²C at C#2 and C#1", "no_value": "It then mixes with other modes, or no longer counts as local."}, {"change": "¹⁸O in place of ¹⁶O at O#11", "no_value": "It then mixes with other modes, or no longer counts as local."}], "by_method_cm⁻¹": {"r²SCAN": 796, "HSE06": 799, "PBEsol": 771, "RPBE": 783}, "methods'_range_as_%_of_their_mean": 3.5}], "light_atoms_in_r²SCAN": [{"atom": "C#2", "neighbours_Å": {"C#1": 1.374, "Hf#3": 2.175, "Hf#4": 2.189, "Hf#6": 2.453, "O#8": 2.615, "O#9": 2.629, "Hf#10": 2.78}, "principal_axes": [{"axis": "0.18 0.11 0.98", "force_constant_eV/Å²": 44.1, "own_wavenumber_cm⁻¹": 1000, "quartiles_cm⁻¹": [390, 700, 1370]}, {"axis": "-0.78 0.62 0.07", "force_constant_eV/Å²": 22.1, "own_wavenumber_cm⁻¹": 707, "quartiles_cm⁻¹": [710, 740, 740]}, {"axis": "0.60 0.78 -0.19", "force_constant_eV/Å²": 7.37, "own_wavenumber_cm⁻¹": 409, "quartiles_cm⁻¹": [330, 390, 460]}]}, {"atom": "C#1", "neighbours_Å": {"C#2": 1.374, "Hf#3": 2.16, "Hf#4": 2.2, "Hf#5": 2.33, "Hf#7": 2.531}, "principal_axes": [{"axis": "0.10 0.17 0.98", "force_constant_eV/Å²": 46.3, "own_wavenumber_cm⁻¹": 1024, "quartiles_cm⁻¹": [390, 1370, 1370]}, {"axis": "0.81 -0.58 0.02", "force_constant_eV/Å²": 24.3, "own_wavenumber_cm⁻¹": 742, "quartiles_cm⁻¹": [730, 800, 800]}, {"axis": "0.58 0.79 -0.19", "force_constant_eV/Å²": 8.16, "own_wavenumber_cm⁻¹": 430, "quartiles_cm⁻¹": [310, 420, 490]}]}], "bonds_by_method_Å": {"C#1–C#2": {"r²SCAN": 1.374, "HSE06": 1.371, "PBEsol": 1.379, "RPBE": 1.383}}, "host_crystal": {"primitive_cell_Å": ["0.0000 5.0301 0.0000", "0.0000 0.0000 5.0588", "5.2461 0.0000 0.0000"], "supercell_matrices": {"96 sites": [[0, 0, 2], [1, 2, 0], [-2, 0, 1]]}}, "run_times": ["r²SCAN relaxation, force constants and local modes, in VASP, in the small cell (96 atoms): 1,866 s on 32 vCPUs (AMD EPYC).", "HSE06 relaxation and displacements, in VASP, in the small cell (96 atoms): 6,981 s on 32 vCPUs (AMD EPYC).", "PBEsol relaxation and displacements, in VASP, in the small cell (96 atoms): 977 s on 16 vCPUs (AMD EPYC).", "RPBE relaxation and displacements, in VASP, in the small cell (96 atoms): 729 s on 16 vCPUs (AMD EPYC).", "r²SCAN single point at another spin, in VASP, in the small cell (96 atoms): 257 s on 32 vCPUs (AMD EPYC)."]}